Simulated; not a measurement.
{"series": "Core-level shifts of the host's atoms around a guest on a site of As next to an interstitial H in In₀.₅Ga₀.₅As, with In and Ga in alternate (001) planes (the real alloy is mostly random)", "what_changes": "the guest and the charge, and with them at times the shape or the kind of site", "about": "These values are gathered from the members' own records, and the series may have further members that aren't given here. A pair of members is compared in the methods that have both. The methods disagree on it if two put it in opposite orders, each by more than any stated margin, and it's otherwise too close to tell if one is within that margin. Signs are counted likewise. A percentage is null where the mean size is within the margin. Agreement between methods doesn't show that they're right.", "quantities": [{"quantity": "the As 3d shift of any As that is bonded to H, or else of the defect's own As, or else of the one whose bonds it changes most, or if our count of bonds finds none, of the one within 5.5 Å that has the largest initial-state shift, against its own site in the perfect crystal (or, if it's on none, the mean of the sites), in eV", "methods_and_checks": ["Each is a ΔSCF shift in VASP, with a whole core hole, on r²SCAN's structure in a cell of 216 sites, and is positive for a higher binding energy. A small v is a vacancy. This method missed its lab check: r²SCAN's shifts of hosts' atoms were a mean 56% off those measured for the same bonds at surfaces, at interfaces and in films, mostly too large at charged defects and too small at neutral ones, and its shifts of guests were 89% off. That of Si–H in silicon had the wrong sign, and no metal's line was checked. This PAW file for As freezes the shallow 3d shell that holds the hole, which can put its shifts off, above all beside O or F. With one k-point, atoms that should be alike beside a deep defect in silicon can differ in their places and shifts, and the most shifted of them is the one given. This host's narrow gap probably gives it the same error."], "members": [{"member": "C_As–H_i(0)", "note": "The As is on or near a site of its own, 3.4 Å from the nearest part of the defect, and has 2 Ga at 2.41 to 2.51 Å and 2 In at 2.65 to 2.66 Å. It was chosen for its initial-state shift.", "r²SCAN": 0.21, "HSE06": 0.22, "PBEsol": 0.18}, {"member": "S_As–H_i(0)", "note": "The As is on or near a site of its own, 3.0 Å from the nearest part of the defect, and has 2 Ga at 2.45 to 2.46 Å and 2 In at 2.61 to 2.64 Å. It was chosen for its initial-state shift.", "r²SCAN": -0.13, "HSE06": -0.14, "PBEsol": -0.13}], "agreement": {"margin": 0.1, "all methods": {"on_each_member's_sign": {"agree": 2, "disagree": 0}, "on_each_pair's_order": {"agree": 1, "disagree": 0}}, "HSE06 against r²SCAN": {"on_each_member's_sign": {"agree": 2, "disagree": 0}, "on_each_pair's_order": {"agree": 1, "disagree": 0}, "mean_difference": 0.0, "mean_absolute_difference_as_percent_of_the_mean_size": 5.9, "mean_absolute_difference_in_changes_between_members_as_percent_of_their_mean_size": 5.9}, "PBEsol against r²SCAN": {"on_each_member's_sign": {"agree": 2, "disagree": 0}, "on_each_pair's_order": {"agree": 1, "disagree": 0}, "mean_difference": -0.015, "mean_absolute_difference_as_percent_of_the_mean_size": 8.8, "mean_absolute_difference_in_changes_between_members_as_percent_of_their_mean_size": 8.8}}}]}